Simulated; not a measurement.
{"title": "Ordered monolayers of R–COOH (R = 1H,1H,2H,2H-perfluorodecyl) on bare wurtzite ZnO(10-10)", "method": "Plane-wave PAW DFT in VASP 6.6.1, at 0 K with no vibrations. rev-vdW-DF2 relaxed the structures, and r²SCAN+rVV10, optB88-vdW and BEEF-vdW are single points on those. The three vdW-DFs use VASP's recommended PAW datasets at 500 eV, and r²SCAN+rVV10 harder ones at 600 eV. The single points have real-space projectors, a dipole correction and on a metal a finer mesh of k-points than the relaxations. Smearing is Gaussian, of 0.15 eV on a metal and otherwise 0.03, and energies are extrapolated to none. At each density, rigid molecules with extended chains were packed from random starts, the learned potential PET-MAD-S with D3 relaxed and varied the best of those, and DFT relaxed the lowest few. The free molecule is the lowest of up to four conformers, with its chain extended. A second search on the potential began from the lowest arrangements of the heads and their protons that it had found with ethyl tails.", "known_errors": "This kind of calculation missed our marks against measured monolayers, each of which was compared at its measured density, or else at the one with the lowest energy per molecule. For 33 layers the change of work function was off by 0.5 to 0.6 eV (69 to 87%, by the functional), mostly too negative, which is about as poor as guessing one value. Only 8 of those were measured from a clean face, and there rev-vdW-DF2 was off by 0.4 eV (56%). The tilts of 22 were off by 23° (109%), mostly too large. The thicknesses of 13 were off by 18%, and the densities of 18 by 19%, both mostly too small. The energies are unchecked. A second, harder search of 55 random layers found a packing over 0.1 eV lower for 3 of them, by up to 0.3 eV (16%). It moved their changes of work function, which depend strongly on the packing, by about 0.14 eV (12%) on average, and by up to 1.6 eV. Finer k-points moved 16 layers' energies by at most 0.02 eV (0.3% on average). The layer is a perfect crystal with at most three molecules in its cell, on a flat face. So small a cell can space the heads unevenly, which overstates a layer's crowding. A real layer has disordered chains, domains and pinholes, and may rebuild the face, as thiolates do on Cu, Ag and Au by binding adatoms. The search started from the stated form of the head, with acidic protons free to move, so another form may be lower. No barrier to forming the layer, or to its falling apart, was calculated. The energies leave out the entropy that a gas loses on binding, and any solvent, so they don't by themselves say which density forms. ", "face": {"name": "bare wurtzite ZnO(10-10)", "made": "The slab was cut from the bulk crystal, with 4 bilayers, of which the lowest 2 are held. Its back is bare and relaxed. It keeps the lattice constants of r²SCAN+rVV10, and was relaxed again in each layer's own cell."}, "molecule": {"formula": "C₁₁H₅F₁₇O₂", "smiles": "OC(=O)CCC(F)(F)C(F)(F)C(F)(F)C(F)(F)C(F)(F)C(F)(F)C(F)(F)C(F)(F)F", "R": "1H,1H,2H,2H-perfluorodecyl"}, "equation": "R–COOH → RCOO* + H*", "notation": "* marks what is on the face, and a negative energy is downhill from the clean face and the gas. The H* is on one of the face's anions. A tilt is from the face's normal, and the thickness runs from the clean face's highest atom to each molecule's highest, both other than H, and is averaged over the cell's molecules. The change of work function is that of the vacuum level over the face, against that under the slab. It leaves out band bending.", "layers": [{"molecules_per_nm²": 2.98, "area_per_molecule_Å²": 33.5, "molecules_in_the_cell": 1, "k_points": "3×3", "energy_of_the_equation_per_molecule_eV": {"rev-vdW-DF2": -3.01, "r²SCAN+rVV10": -3.39, "optB88-vdW": -3.61, "BEEF-vdW": -3.05}, "energy_per_area_in_rev-vdW-DF2_eV_per_nm²": -9.0, "change_of_work_function_eV": {"rev-vdW-DF2": 0.42, "r²SCAN+rVV10": 0.49, "optB88-vdW": 0.43, "BEEF-vdW": 0.53}, "tilt_of_each_tail_degrees": [40], "thickness_Å": 12.8, "gauche_bonds_within_the_cell's_tails": 0, "each_molecule's_bonds_to_the_face_Å": ["O–Zn 1.99, O–Zn 2.03"], "packings_relaxed_with_the_potential": 224, "DFT's_other_packings_above_it_eV_per_molecule": [0.03, 0.04]}, {"molecules_per_nm²": 2.39, "area_per_molecule_Å²": 41.9, "molecules_in_the_cell": 2, "k_points": "2×2", "energy_of_the_equation_per_molecule_eV": {"rev-vdW-DF2": -3.01, "r²SCAN+rVV10": -3.42, "optB88-vdW": -3.62, "BEEF-vdW": -2.94}, "energy_per_area_in_rev-vdW-DF2_eV_per_nm²": -7.2, "change_of_work_function_eV": {"rev-vdW-DF2": 0.11, "r²SCAN+rVV10": 0.16, "optB88-vdW": 0.11, "BEEF-vdW": 0.19}, "tilt_of_each_tail_degrees": [61, 52], "thickness_Å": 10.3, "gauche_bonds_within_the_cell's_tails": 2, "each_molecule's_bonds_to_the_face_Å": ["O–Zn 1.99, O–Zn 2.05", "O–Zn 2.00, O–Zn 2.02"], "packings_relaxed_with_the_potential": 480, "DFT's_other_packings_above_it_eV_per_molecule": [0.02, 0.03]}, {"molecules_per_nm²": 1.99, "area_per_molecule_Å²": 50.3, "molecules_in_the_cell": 1, "k_points": "2×3", "energy_of_the_equation_per_molecule_eV": {"rev-vdW-DF2": -2.98, "r²SCAN+rVV10": -3.39, "optB88-vdW": -3.59, "BEEF-vdW": -2.91}, "energy_per_area_in_rev-vdW-DF2_eV_per_nm²": -5.9, "change_of_work_function_eV": {"rev-vdW-DF2": -0.35, "r²SCAN+rVV10": -0.31, "optB88-vdW": -0.35, "BEEF-vdW": -0.29}, "tilt_of_each_tail_degrees": [63], "thickness_Å": 9.3, "gauche_bonds_within_the_cell's_tails": 0, "each_molecule's_bonds_to_the_face_Å": ["O–Zn 1.99, O–Zn 2.03"], "packings_relaxed_with_the_potential": 236, "DFT's_other_packings_above_it_eV_per_molecule": [0.03, 0.08]}], "between_the_densities": {"molecules_per_nm²_with_the_lowest_energy_per_molecule": {"rev-vdW-DF2": 2.98, "r²SCAN+rVV10": 2.39, "optB88-vdW": 2.39, "BEEF-vdW": 2.98}, "one_density_is_within_0.05_eV_of_the_lowest_in_every_method": true, "energy_of_each_added_molecule_eV": {"from 1.99 to 2.39 per nm²": {"rev-vdW-DF2": -3.2, "r²SCAN+rVV10": -3.6, "optB88-vdW": -3.8, "BEEF-vdW": -3.1}, "from 2.39 to 2.98 per nm²": {"rev-vdW-DF2": -3.0, "r²SCAN+rVV10": -3.2, "optB88-vdW": -3.6, "BEEF-vdW": -3.5}}, "note": "An added molecule's energy is a small difference between two layers, which magnifies their errors several times."}, "structure_of_one_layer": {"molecules_per_nm²": 2.98, "cell_Å": [[-3.226, 5.196, 0.0], [-3.226, -5.196, 0.0], [0.0, 0.0, 42.0]], "atoms_Å": ["Zn -4.84 0.16 1.34 held", "O -1.61 1.97 1.00 held", "Zn -3.23 2.58 1.82 held", "O -3.23 4.54 1.96 held", "Zn -3.23 5.18 3.88 held", "O -3.22 1.94 3.77 held", "Zn -1.61 2.56 4.68 held", "O -4.84 -0.67 4.76 held", "Zn -4.83 -0.04 6.65", "O -1.60 1.95 6.60", "Zn -3.23 2.58 7.54", "O -3.22 4.57 7.62", "Zn -3.11 5.16 9.51", "O -3.23 1.93 9.40", "Zn -4.90 -2.59 10.47", "O -4.82 -0.68 10.50", "Zn -1.62 0.16 1.34 held", "O -4.84 1.97 1.00 held", "Zn -3.23 -2.62 1.82 held", "O -3.23 -0.66 1.96 held", "Zn -3.23 -0.02 3.88 held", "O -3.22 -3.26 3.77 held", "Zn -4.84 2.56 4.68 held", "O -1.61 -0.67 4.76 held", "Zn -1.61 -0.03 6.65", "O -4.85 1.95 6.60", "Zn -3.23 -2.67 7.62", "O -3.22 -0.68 7.60", "Zn -3.31 -0.05 9.47", "O -3.22 -3.24 9.56", "Zn -1.57 -2.69 10.45", "O -1.60 -0.68 10.41", "O -2.11 1.44 12.07", "C -3.27 1.33 12.62", "O -4.29 2.02 12.31", "C -3.38 0.30 13.72", "C -4.82 0.04 14.16", "C -4.84 -0.99 15.27", "F -3.94 -0.64 16.26", "F -4.43 -2.23 14.80", "C -6.25 -1.19 15.94", "F -6.80 0.04 16.17", "F -7.05 -1.84 15.03", "C -6.23 -1.97 17.30", "F -5.62 -3.18 17.10", "F -5.50 -1.24 18.18", "C -7.63 -2.23 17.96", "F -8.22 -1.03 18.22", "F -8.42 -2.93 17.08", "C -7.55 -3.06 19.30", "F -7.30 -4.36 18.99", "F -6.52 -2.59 20.06", "C -8.85 -2.99 20.17", "F -8.93 -1.75 20.73", "F -9.94 -3.17 19.36", "C -8.89 -4.07 21.31", "F -9.25 -5.26 20.76", "F -7.66 -4.19 21.88", "C -9.91 -3.76 22.46", "F -9.49 -2.72 23.21", "F -10.01 -4.85 23.25", "F -11.13 -3.47 21.94", "H -2.77 0.66 14.56", "H -2.90 -0.63 13.37", "H -5.43 -0.34 13.32", "H -5.29 0.97 14.53", "H -1.63 -0.21 11.28"]}, "run_times": ["rev-vdW-DF2 relaxation of a molecule in VASP, with the learned potential PET-MAD-S choosing the steps, 2 runs (35 atoms): 858 to 1,319 s each on 32 vCPUs (AMD EPYC).", "single points of a molecule in VASP, in rev-vdW-DF2, optB88-vdW, BEEF-vdW (35 atoms): 770 s on 32 vCPUs (Intel Xeon).", "single points of a molecule in VASP, in r²SCAN+rVV10 (35 atoms): 726 s on 32 vCPUs (AMD EPYC).", "search over packings with the learned potential PET-MAD-S and D3, 12 runs (43 to 83 atoms): 172 to 547 s each on 16 vCPUs (AMD EPYC, Intel Xeon).", "rev-vdW-DF2 relaxation in VASP, with the learned potential PET-MAD-S choosing the steps, 12 runs (67 to 150 atoms): 512 to 2,597 s each on 32 vCPUs (AMD EPYC, Intel Xeon).", "rev-vdW-DF2 relaxation in VASP, with the learned potential PET-MAD-S choosing the steps, 5 runs (32 to 48 atoms): 331 to 687 s each on 16 vCPUs (AMD EPYC).", "single points in VASP, in rev-vdW-DF2, optB88-vdW, BEEF-vdW, 4 runs (67 to 150 atoms): 467 to 2,362 s each on 32 vCPUs (AMD EPYC, Intel Xeon).", "single points in VASP, in r²SCAN+rVV10, 6 runs (32 to 150 atoms): 625 to 3,353 s each on 32 vCPUs (AMD EPYC, Intel Xeon).", "single points in VASP, in rev-vdW-DF2, with spin, 3 runs (67 to 150 atoms): 428 to 1,071 s each on 32 vCPUs (AMD EPYC).", "single points in VASP, in rev-vdW-DF2, optB88-vdW, BEEF-vdW, 2 runs (32 to 48 atoms): 1,223 to 1,798 s each on 16 vCPUs (AMD EPYC).", "search over packings with the learned potential PET-MAD-S and D3, 6 runs (102 to 150 atoms): 1,115 to 1,620 s each on 32 vCPUs (AMD EPYC, Intel Xeon)."]}